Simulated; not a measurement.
{"formula": "Sr3RhCmO6", "space_group": "R-3c", "property": "Bader charges", "method": {"name": "r²SCAN, with Bader's analysis of the density", "program": "our DFT code", "known_error": "In our tests on over 100 crystals, our DFT code's and VASP's mean charges of an element differed by 0.01 e in the median, and by about 0.3 e at most, in perchlorates, where our DFT code's match a calculation with all the electrons."}, "notes": ["A Bader charge is not an oxidation state: in a salt it's usually smaller, and in an alloy it also counts how the atoms share the space.", "Our own script averages the atoms' charges, and gives any maximum of the density on a bond between two like atoms of a non-metal or metalloid to those atoms.", "The values leave out spin–orbit coupling.", "The remaining notes are on the crystal's structure and ground state.", "Nearly all the compounds of Cm from which the hull is built are copies of like elements' compounds, so a missing competing phase is likelier than usual.", "The gap in r²SCAN is typically 20 to 30% too narrow, by our tests.", "r²SCAN can choose the wrong magnetic order, or give one to a crystal that really has none."], "structure": {"cell": {"a": 9.807, "c": 11.525}, "sites": [["Sr", "18e", 0.37, 0, 0.25], ["Rh", "6b", 0, 0, 0], ["Cm", "6a", 0, 0, 0.25], ["O", "36f", 0.0233, 0.1818, 0.3915]], "relaxed_in": "r²SCAN", "starting_structure": "a guess, made by putting other elements into another crystal's structure, with its cell estimated from like compounds, by learned potentials and a fit to DFT's volumes"}, "values": {"mean_charges_e": {"Sr": 1.58, "Rh": 1.18, "Cm": 1.91, "O": -1.31}, "mean_basin_volumes_Å3": {"Sr": 16.2, "Rh": 11.5, "Cm": 17.9, "O": 13.6}}, "ground_state": {"method": "r²SCAN", "program": "our DFT code", "energy_above_hull_meV_per_atom": 0, "magnetic_order": "antiferromagnetic"}, "run_times": {"this_property": ["Our DFT code, r²SCAN single point with Bader charges (22 atoms, 128 k-points, spin-polarised): 19 s on 16 vCPUs (AMD EPYC)."]}}